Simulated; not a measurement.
{"property": "energy of a planar fault in a random alloy", "host": "Ir", "host_structure": "fcc", "alloy": "Ir(1−x)Pt(x) at x = 0.25", "fault": "midpoint of the slip by 1/6[1 1 -2] on (1 1 1)", "series": ["The midpoint of the slip by 1/6[1 1 -2] on (1 1 1) in fcc Ir(1−x)Pt(x)"], "definition": "The energy is the excess over the same cell before it slips, for each unit of area. The midpoint lies at or near the top of the slip's barrier. It's the mean over six planes, each slipped in turn, with no atoms changing places, and so with no segregation. The alloy is taken as random, in the host's structure, and needn't be stable so.", "method": "r²SCAN, with plane waves and PAW, in a leaning periodic cell of 72 atoms with no vacuum, and one fault in its 13 Å. The cell is a special quasirandom one of our own making, with as many guests in each plane, annealed so that their pairs, and the changes in those on slipping, are near a random alloy's. Its volume and atoms were relaxed. After each slip the atoms and the cell's height relaxed again, with each atomic plane's centre held sideways. The plane waves faded out smoothly about a cutoff of 570 eV, with Gaussian smearing of 0.2 eV, and energies are taken to zero width. It was relaxed on 3×3×2 k-points, and its energy is on 6×6×4. The DFT code's search for lower electronic states ran on each final structure, on the coarser mesh, and included magnetic ones. PBEsol and RPBE repeated every slip as single points on r²SCAN's structures, at 330 and 330 eV. The structures were scaled by 0.996 for PBEsol and 1.011 for RPBE, which brings the pure host to that functional's own volume. There is no spin–orbit coupling, and no vibration or temperature. r²SCAN took 3 such cells, from different seeds, and the energy is their mean. The other methods took the first alone, and add r²SCAN's change from that to the mean. The details below are the first's.", "known_errors": "The energy of slip hasn't been checked against measurements. Denser k-meshes moved three metallic alloys' energies by about 2 mJ/m² or less, which is up to a third of a small one. Six pure metals in this short cell were within 3 mJ/m² of their own records, which is 16% for Ag. Dilute cells from different seeds can be alike, and then understate the error. ", "fault_energy_mJ_per_m2": {"r2SCAN": 542, "PBEsol": 559, "RPBE": 480}, "agreement": "The methods agree on the sign. They span 79, or 15% of their mean size.", "by_cell_r2SCAN_mJ_per_m2": [540, 543, 542], "by_slip_mJ_per_m2": {"r2SCAN": [553, 535, 557, 537, 524, 535], "PBEsol": [569, 553, 573, 555, 542, 553], "RPBE": [490, 475, 495, 475, 464, 474]}, "standard_deviation_of_single_slips_r2SCAN_mJ_per_m2": 12.3, "at_the_fault_r2SCAN": {"on_the_coarser_mesh_mJ_per_m2": 528, "expansion_along_the_normal_ang": 0.07, "bonds_across_a_plane": {"Ir–Ir": {"count": 13.5, "mean_ang": 2.694}, "Ir–Pt": {"count": 9.0, "mean_ang": 2.707}, "Pt–Pt": {"count": 1.5, "mean_ang": 2.704}}}, "before_the_slip_r2SCAN": {"a_ang": 3.869, "a_over_the_host's": 1.0062, "bonds_in_the_cell": {"Ir–Ir": {"count": 243.0, "mean_ang": 2.724}, "Ir–Pt": {"count": 162.0, "mean_ang": 2.749}, "Pt–Pt": {"count": 27.0, "mean_ang": 2.767}}, "mean_bader_charges_e": {"Ir": 0.04, "Pt": -0.13}, "cell_ang": [[8.207, -4.738, 0.0], [0.0, 9.477, 0.0], [0.0, 0.0, 13.402]], "atoms_ang": ["Ir 1.397 0.823 1.147", "Ir 2.747 3.147 1.131", "Ir 4.084 0.794 1.106", "Ir 5.430 3.175 1.080", "Pt 6.844 0.779 1.108", "Pt 0.021 7.885 1.121", "Ir 1.397 5.480 1.116", "Ir 2.762 -1.574 1.139", "Ir 4.094 5.526 1.095", "Ir 5.438 -1.568 1.126", "Pt 6.823 -3.918 1.108", "Ir 0.016 3.152 1.111", "Ir 2.710 1.578 3.367", "Ir 4.080 3.942 3.334", "Pt 5.454 1.570 3.347", "Pt 6.842 3.957 3.343", "Ir 0.046 6.289 3.377", "Ir 1.397 -0.778 3.354", "Pt 2.749 6.314 3.347", "Ir 4.106 -0.789 3.341", "Ir 5.476 -3.122 3.359", "Ir 6.850 -0.810 3.364", "Ir 0.018 1.613 3.343", "Ir 1.357 3.931 3.337", "Pt 0.032 0.029 5.597", "Ir 1.395 2.385 5.561", "Ir 2.766 0.012 5.555", "Ir 4.069 2.360 5.591", "Ir 5.460 -0.042 5.616", "Pt 6.830 2.333 5.605", "Ir 0.009 4.731 5.564", "Ir 1.385 7.085 5.566", "Ir 2.705 4.732 5.603", "Ir 4.108 -2.354 5.592", "Pt 5.438 4.749 5.595", "Ir 6.831 -2.345 5.563", "Ir 1.380 0.815 7.823", "Ir 2.757 3.164 7.762", "Ir 4.130 0.808 7.798", "Ir 5.446 3.150 7.845", "Ir 6.828 0.762 7.847", "Pt -0.015 7.894 7.829", "Ir 1.374 5.529 7.804", "Pt 2.744 -1.557 7.813", "Ir 4.087 5.539 7.831", "Ir 5.474 -1.587 7.809", "Ir 6.809 -3.947 7.850", "Pt 0.000 3.143 7.804", "Pt 2.730 1.562 10.041", "Pt 4.121 3.961 10.055", "Ir 5.495 1.559 10.048", "Ir 6.843 3.942 10.063", "Ir -0.025 6.324 10.044", "Ir 1.355 -0.806 10.035", "Ir 2.746 6.339 10.051", "Ir 4.129 -0.815 10.059", "Ir 5.494 -3.137 10.045", "Ir 6.805 -0.782 10.068", "Ir -0.031 1.552 10.049", "Pt 1.350 3.967 10.065", "Pt -0.011 0.021 12.268", "Ir 1.354 2.402 12.318", "Pt 2.748 -0.012 12.298", "Ir 4.116 2.379 12.313", "Ir 5.478 0.000 12.258", "Ir 6.792 2.367 12.254", "Ir -0.014 4.728 12.293", "Pt 1.376 7.062 12.276", "Ir 2.752 4.721 12.306", "Ir 4.138 -2.396 12.287", "Ir 5.456 4.742 12.288", "Ir 6.829 -2.316 12.267"]}, "run_times": ["r²SCAN relaxation of the perfect crystal, in the DFT code (1 atoms): 14 s on 8 vCPUs (AMD EPYC).", "r²SCAN relaxation and single point of the perfect alloy, in the DFT code, 3 runs (72 atoms): 1,147 to 1,866 s each on 16 vCPUs (AMD EPYC).", "r²SCAN relaxation and single point of the alloy, slipped on one plane, in the DFT code, 18 runs (72 atoms): 830 to 1,407 s each on 16 vCPUs (AMD EPYC).", "PBEsol search for the perfect crystal's volume, in the DFT code (1 atoms): 5 s on 8 vCPUs (AMD EPYC).", "PBEsol single points on r²SCAN's structures, in the DFT code, 7 runs (72 atoms): 198 to 324 s each on 16 vCPUs (AMD EPYC).", "RPBE search for the perfect crystal's volume, in the DFT code (1 atoms): 4 s on 8 vCPUs (AMD EPYC).", "RPBE single points on r²SCAN's structures, in the DFT code, 7 runs (72 atoms): 206 to 319 s each on 16 vCPUs (AMD EPYC)."]}